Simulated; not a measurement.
{"series": "On the (100) face of a rock-salt oxide, a metal atom takes 2 Cl and then 2 py", "what_changes": "the compound", "about": "These values are gathered from the members' own records, and the series may have further members that aren't given here. A pair of members is compared in the methods that have both. The methods disagree on it if two put it in opposite orders, each by more than any stated margin, and it's otherwise too close to tell if one is within that margin. Signs are counted likewise. A percentage is null where the mean size is within the margin. Agreement between methods doesn't show that they're right.", "quantities": [{"quantity": "the energy to take up the last ligand, in eV", "methods_and_checks": ["A model of a step in thermal atomic layer etching. Materials and reagents are varied systematically, so this pair needn't be a known or workable etch. Each value is the energy of its equation's right side less the left, so a large positive one is a very unfavourable step. What isn't in square brackets is a gas. Each gas is the one written molecule, though some would condense or form dimers, as those of Al and Ga do strongly. Plane-wave PAW DFT, with no zero-point terms. Learned potentials proposed the structures, r²SCAN+rVV10 converged them, and any other method is a single point on those. RPBE has no dispersion term, so can put a state that dispersion binds, as it does a large adsorbed molecule, far too high. This sort of step hasn't been checked against measurements on surfaces. With two or more ligands on the atom, one search alone can miss a far lower form. "], "members": [{"member": "CaO", "note": "[Ca with 2 Cl and 1 py, 2 H] + pyridine → [Ca with 2 Cl and 2 py, 2 H]. With 2 Cl and 2 py, the Ca atom has moved 3.2 Å from its site, and is already partly removed. py is pyridine. By a learned potential, the surface with 2 Cl and 2 py on its Ca atom and 2 H on its O atoms is metastable by about 1.0 eV. Its own record lists a doubt.", "r²SCAN+rVV10": -0.08, "HSE06-D3(BJ)": -0.15, "rev-vdW-DF2": -0.07, "RPBE": 0.58, "ωB97M-V": -0.13}, {"member": "CoO", "note": "[Co with 2 Cl and 1 py, 2 H] + pyridine → [Co with 2 Cl and 2 py, 2 H]. With 2 Cl and 1 py, the Co atom has moved 3.3 Å from its site, and is already partly removed. With 2 Cl and 2 py, the Co atom has moved 3.2 Å from its site, and is already partly removed. py is pyridine. By DFT, the surface with 2 Cl and 2 py on its Co atom and 2 H on its O atoms is metastable by about 0.3 eV. HSE06-D3(BJ) and rev-vdW-DF2 are less sure here. Its own record lists a doubt.", "HSE06-D3(BJ)": -0.65, "rev-vdW-DF2": -0.51, "RPBE": 0.43}, {"member": "NiO", "note": "No reliable value was found."}]}, {"quantity": "the energy for the atom to leave with its ligands, in eV", "methods_and_checks": ["A model of a step in thermal atomic layer etching. Materials and reagents are varied systematically, so this pair needn't be a known or workable etch. Each value is the energy of its equation's right side less the left, so a large positive one is a very unfavourable step. What isn't in square brackets is a gas. Each gas is the one written molecule, though some would condense or form dimers, as those of Al and Ga do strongly. Plane-wave PAW DFT, with no zero-point terms. Learned potentials proposed the structures, r²SCAN+rVV10 converged them, and any other method is a single point on those. RPBE has no dispersion term, so can put a state that dispersion binds, as it does a large adsorbed molecule, far too high. This sort of step hasn't been checked against measurements on surfaces. With two or more ligands on the atom, one search alone can miss a far lower form. "], "members": [{"member": "CaO", "note": "[Ca with 2 Cl and 2 py, 2 H] → [vacancy, 2 H] + CaCl₂(py)₂. With 2 Cl and 2 py, the Ca atom has moved 3.2 Å from its site, and is already partly removed. By a learned potential, the surface with 2 Cl and 2 py on its Ca atom and 2 H on its O atoms is metastable by about 1.0 eV. Its own record lists a doubt.", "r²SCAN+rVV10": 3.17, "HSE06-D3(BJ)": 3.72, "rev-vdW-DF2": 2.77, "RPBE": 0.82, "ωB97M-V": 3.24}, {"member": "CoO", "note": "[Co with 2 Cl and 2 py, 2 H] → [vacancy, 2 H] + CoCl₂(py)₂. With 2 Cl and 2 py, the Co atom has moved 3.2 Å from its site, and is already partly removed. By DFT, the surface with 2 Cl and 2 py on its Co atom and 2 H on its O atoms is metastable by about 0.3 eV. HSE06-D3(BJ) and rev-vdW-DF2 are less sure here. Its own record lists a doubt.", "r²SCAN+rVV10": 2.55, "HSE06-D3(BJ)": 2.61, "rev-vdW-DF2": 2.14, "RPBE": -0.47}, {"member": "NiO", "note": "No reliable value was found."}], "agreement": {"margin": 0.03, "all methods but RPBE": {"on_each_member's_sign": {"agree": 2, "disagree": 0}, "on_each_pair's_order": {"agree": 1, "disagree": 0}}, "all methods": {"on_each_member's_sign": {"agree": 1, "disagree": 1}, "on_each_pair's_order": {"agree": 1, "disagree": 0}}, "HSE06-D3(BJ) against r²SCAN+rVV10": {"on_each_member's_sign": {"agree": 2, "disagree": 0}, "on_each_pair's_order": {"agree": 1, "disagree": 0}, "mean_difference": 0.305, "mean_absolute_difference_as_percent_of_the_mean_size": 10.7, "mean_absolute_difference_in_changes_between_members_as_percent_of_their_mean_size": 79.0}, "rev-vdW-DF2 against r²SCAN+rVV10": {"on_each_member's_sign": {"agree": 2, "disagree": 0}, "on_each_pair's_order": {"agree": 1, "disagree": 0}, "mean_difference": -0.405, "mean_absolute_difference_as_percent_of_the_mean_size": 14.2, "mean_absolute_difference_in_changes_between_members_as_percent_of_their_mean_size": 1.6}, "RPBE against r²SCAN+rVV10": {"on_each_member's_sign": {"agree": 1, "disagree": 1}, "on_each_pair's_order": {"agree": 1, "disagree": 0}, "mean_difference": -2.68, "mean_absolute_difference_as_percent_of_the_mean_size": 93.9, "mean_absolute_difference_in_changes_between_members_as_percent_of_their_mean_size": 108.1}}}, {"quantity": "the energy of the whole removal from this site, in eV", "methods_and_checks": ["A model of a step in thermal atomic layer etching. Materials and reagents are varied systematically, so this pair needn't be a known or workable etch. Each value is the energy of its equation's right side less the left, so a large positive one is a very unfavourable step. What isn't in square brackets is a gas. Each gas is the one written molecule, though some would condense or form dimers, as those of Al and Ga do strongly. Plane-wave PAW DFT, with no zero-point terms. Learned potentials proposed the structures, r²SCAN+rVV10 converged them, and any other method is a single point on those. RPBE has no dispersion term, so can put a state that dispersion binds, as it does a large adsorbed molecule, far too high. This sort of step hasn't been checked against measurements on surfaces. With two or more ligands on the atom, one search alone can miss a far lower form. "], "members": [{"member": "CaO", "note": "[surface] + 2 HCl + 2 pyridine → [vacancy, 2 H] + CaCl₂(py)₂. Its own record lists a doubt.", "r²SCAN+rVV10": -2.25, "HSE06-D3(BJ)": -2.1, "rev-vdW-DF2": -2.05, "RPBE": -2.08, "ωB97M-V": -2.2}, {"member": "CoO", "note": "[surface] + 2 HCl + 2 pyridine → [vacancy, 2 H] + CoCl₂(py)₂. HSE06-D3(BJ) and rev-vdW-DF2 are less sure here. Its own record lists a doubt.", "r²SCAN+rVV10": -2.64, "HSE06-D3(BJ)": -2.34, "rev-vdW-DF2": -3.0, "RPBE": -2.4}, {"member": "NiO", "note": "[surface] + 2 HCl + 2 pyridine → [vacancy, 2 H] + NiCl₂(py)₂. In r²SCAN+rVV10 another spin of NiCl₂(py)₂ lies within 0.3 eV, which the other methods didn't calculate and may prefer. HSE06-D3(BJ) is less sure here. Its own record lists a doubt.", "r²SCAN+rVV10": -2.04, "HSE06-D3(BJ)": -1.92, "rev-vdW-DF2": -2.02, "RPBE": -1.55, "ωB97M-V": -1.82}], "agreement": {"margin": 0.03, "all methods but RPBE": {"on_each_member's_sign": {"agree": 3, "disagree": 0}, "on_each_pair's_order": {"agree": 2, "disagree": 0, "too_close_to_tell": 1}}, "all methods": {"on_each_member's_sign": {"agree": 3, "disagree": 0}, "on_each_pair's_order": {"agree": 2, "disagree": 0, "too_close_to_tell": 1}}, "HSE06-D3(BJ) against r²SCAN+rVV10": {"on_each_member's_sign": {"agree": 3, "disagree": 0}, "on_each_pair's_order": {"agree": 3, "disagree": 0}, "mean_difference": 0.19, "mean_absolute_difference_as_percent_of_the_mean_size": 8.2, "mean_absolute_difference_in_changes_between_members_as_percent_of_their_mean_size": 30.0}, "rev-vdW-DF2 against r²SCAN+rVV10": {"on_each_member's_sign": {"agree": 3, "disagree": 0}, "on_each_pair's_order": {"agree": 2, "disagree": 0, "too_close_to_tell": 1}, "mean_difference": -0.0467, "mean_absolute_difference_as_percent_of_the_mean_size": 8.4, "mean_absolute_difference_in_changes_between_members_as_percent_of_their_mean_size": 93.3}, "ωB97M-V against r²SCAN+rVV10": {"on_each_member's_sign": {"agree": 2, "disagree": 0}, "on_each_pair's_order": {"agree": 1, "disagree": 0}, "mean_difference": 0.135, "mean_absolute_difference_as_percent_of_the_mean_size": 6.3, "mean_absolute_difference_in_changes_between_members_as_percent_of_their_mean_size": 81.0}, "RPBE against r²SCAN+rVV10": {"on_each_member's_sign": {"agree": 3, "disagree": 0}, "on_each_pair's_order": {"agree": 3, "disagree": 0}, "mean_difference": 0.3, "mean_absolute_difference_as_percent_of_the_mean_size": 13.0, "mean_absolute_difference_in_changes_between_members_as_percent_of_their_mean_size": 53.3}}}, {"quantity": "the energy of the whole removal from the bulk crystal, in eV", "methods_and_checks": ["A model of a step in thermal atomic layer etching. Materials and reagents are varied systematically, so this pair needn't be a known or workable etch. Each value is the energy of its equation's right side less the left, so a large positive one is a very unfavourable step. What isn't in square brackets is a gas. Each gas is the one written molecule, though some would condense or form dimers, as those of Al and Ga do strongly. Plane-wave PAW DFT, with no zero-point terms. Learned potentials proposed the structures, r²SCAN+rVV10 converged them, and any other method is a single point on those. RPBE has no dispersion term, so can put a state that dispersion binds, as it does a large adsorbed molecule, far too high. This sort of step hasn't been checked against measurements on surfaces. With two or more ligands on the atom, one search alone can miss a far lower form. "], "members": [{"member": "CaO", "note": "[Ca's share of the crystal] + 2 HCl + 2 pyridine → CaCl₂(py)₂ + H₂O. Its own record lists a doubt.", "r²SCAN+rVV10": -1.45, "HSE06-D3(BJ)": -1.37, "rev-vdW-DF2": -1.38, "RPBE": -1.7, "ωB97M-V": -1.49}, {"member": "CoO", "note": "[Co's share of the crystal] + 2 HCl + 2 pyridine → CoCl₂(py)₂ + H₂O. Its own record lists a doubt.", "r²SCAN+rVV10": -1.97, "HSE06-D3(BJ)": -2.04, "rev-vdW-DF2": -2.01, "RPBE": -2.21}, {"member": "NiO", "note": "[Ni's share of the crystal] + 2 HCl + 2 pyridine → NiCl₂(py)₂ + H₂O. In r²SCAN+rVV10 another spin of NiCl₂(py)₂ lies within 0.3 eV, which the other methods didn't calculate and may prefer. Its own record lists a doubt.", "r²SCAN+rVV10": -1.62, "HSE06-D3(BJ)": -1.71, "rev-vdW-DF2": -1.69, "RPBE": -1.85, "ωB97M-V": -1.57}], "agreement": {"margin": 0.03, "all methods but RPBE": {"on_each_member's_sign": {"agree": 3, "disagree": 0}, "on_each_pair's_order": {"agree": 3, "disagree": 0}}, "all methods": {"on_each_member's_sign": {"agree": 3, "disagree": 0}, "on_each_pair's_order": {"agree": 3, "disagree": 0}}, "HSE06-D3(BJ) against r²SCAN+rVV10": {"on_each_member's_sign": {"agree": 3, "disagree": 0}, "on_each_pair's_order": {"agree": 3, "disagree": 0}, "mean_difference": -0.0267, "mean_absolute_difference_as_percent_of_the_mean_size": 4.8, "mean_absolute_difference_in_changes_between_members_as_percent_of_their_mean_size": 32.7}, "rev-vdW-DF2 against r²SCAN+rVV10": {"on_each_member's_sign": {"agree": 3, "disagree": 0}, "on_each_pair's_order": {"agree": 3, "disagree": 0}, "mean_difference": -0.0133, "mean_absolute_difference_as_percent_of_the_mean_size": 3.6, "mean_absolute_difference_in_changes_between_members_as_percent_of_their_mean_size": 26.9}, "ωB97M-V against r²SCAN+rVV10": {"on_each_member's_sign": {"agree": 2, "disagree": 0}, "on_each_pair's_order": {"agree": 1, "disagree": 0}, "mean_difference": 0.005, "mean_absolute_difference_as_percent_of_the_mean_size": 2.9, "mean_absolute_difference_in_changes_between_members_as_percent_of_their_mean_size": 52.9}, "RPBE against r²SCAN+rVV10": {"on_each_member's_sign": {"agree": 3, "disagree": 0}, "on_each_pair's_order": {"agree": 3, "disagree": 0}, "mean_difference": -0.24, "mean_absolute_difference_as_percent_of_the_mean_size": 14.3, "mean_absolute_difference_in_changes_between_members_as_percent_of_their_mean_size": 3.8}}}]}